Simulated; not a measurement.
{"formula": "Zr2Zn2C", "space_group": "R-3m", "property": "Bader charges", "method": {"name": "r²SCAN, with Bader's analysis of the density", "program": "our DFT code", "known_error": "In our tests on over 100 crystals, our DFT code's and VASP's mean charges of an element differed by 0.01 e in the median, and by about 0.3 e at most, in perchlorates, where our DFT code's match a calculation with all the electrons."}, "notes": ["A Bader charge is not an oxidation state: in a salt it's usually smaller, and in an alloy it also counts how the atoms share the space.", "Our own script averages the atoms' charges, and gives any maximum of the density on a bond between two like atoms of a non-metal or metalloid to those atoms.", "Electrons between the atoms, as in an electride, count as an atom's unless the density has a maximum there."], "values": {"mean_charges_e": {"Zr": 1.53, "Zn": -0.46, "C": -2.14}, "mean_basin_volumes_Å3": {"Zr": 14.8, "Zn": 19.6, "C": 14.0}}, "structure": {"cell": {"a": 3.303, "c": 26.271}, "sites": [["Zr", "6c", 0, 0, 0.382], ["Zn", "6c", 0, 0, 0.1337], ["C", "3a", 0, 0, 0]], "relaxed_in": "r²SCAN", "starting_structure": "a guess, made by putting other elements into a known structure and scaling its cell"}, "ground_state": {"method": "r²SCAN", "program": "our DFT code", "energy_above_hull_meV_per_atom": 185, "magnetic_order": "none"}, "run_times": {"this_property": ["Our DFT code, r²SCAN single point with Bader charges (5 atoms, 1,250 k-points): 16 s on 4 vCPUs (AMD EPYC)."]}}